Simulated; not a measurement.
{"film": "amorphous In–Ga–Zn oxide (In:Ga:Zn = 2:1:3)", "defect": "one added F", "series": "Added F atoms in amorphous In–Ga–Zn oxide (In:Ga:Zn = 2:1:3), from site to site", "method": "Plane-wave PAW DFT in our DFT code, at the one k-point (¼, ¼, ¼) and at the film's own fixed lattice. r²SCAN found the structures, with the middle of a smooth cutoff at 330 eV in the searches and then at 540 eV. HSE06, DD-PBE0 and HISS are single points at those structures, at 510 eV. DD-PBE0 has 1/ε∞ = 0.26 of exact exchange, by the film's calculated ε∞, and HISS is a double range-separated hybrid. An even number of electrons was relaxed without spin, and then tested for a lower magnetic state in r²SCAN, but not in the hybrids. \"HSE06, relaxed\" is no single point, but has each structure converged again in HSE06. At each charge DFT relaxed starting structures about the site. Where a first round of those gave a form of the wanted sort, with an even number of electrons, a learned potential proposed more. The lowest form of that sort was taken, which needn't be the lowest in the cell. Where hops were searched, it then settled, step by step, into any lower minimum that it reaches with its charge kept, either over less than 0.2 eV or, if that minimum is no hop away, by a way no higher than its lowest hop. The film wasn't annealed about it. Only the ion F⁻ was searched, between the film's atoms or in the place of an O that it pushes out. The first starts lay within about 3.5 Å of the chosen O, and were followed wherever they relaxed to. A hop moves the defect by over 1.5 Å, or changes which anions are bonded to each other. It keeps its charge all the way, and in r²SCAN has a barrier back of at least 0.15 eV. Ways on which the charge leaves for a band weren't aimed at, and don't count. A move of under 2.5 Å counts only if the ion both loses a metal and gains one. Changing places with an O was hardly searched. A hop may only cross the void that it's in, and leaving that can take several times as much, so the lowest doesn't show how mobile it is. A hop's barrier is r²SCAN's highest saddle over the start, with no zero-point energy or correction for images. Where it has several, those within 0.1 eV of that one were tested too, and some lower ones, as where its prefactor is large. Its rate adds the waiting time over any of them that lengthens the wait by a quarter or more in some method. An untested one may still be the slowest. A rate is along that one way, and counts no time in any minimum but the start. A hop's end may fall further. A single hop may be undone, so these aren't the activation energies of diffusion. Climbing-image nudged elastic bands (NEBs) ran towards the likeliest neighbouring minima. A saddle was sought at each hump, and any that converged was relaxed down both sides, until saddles, or NEBs with no hump, joined the two ends, or a few rounds had run. The lowest hops found are given, with each sort of end in turn. Rates are from harmonic transition-state theory with quantum modes and no thermal expansion, times Skodje and Truhlar's tunnelling factor for a parabolic barrier. A prefactor is one saddle's rate divided by exp(−barrier/kT), so it includes the zero-point energy, which the barrier leaves out. Every method's rate has r²SCAN's prefactor, in which any other mode within 15 cm⁻¹ of zero counts as 15. The modes are the whole cell's, at the lower cutoff. Structures and charges are r²SCAN's. A way that was still unjoined after a few rounds of NEBs was dropped, unless those put it under every joined hop, in which case more were run. In, Ga and Zn count as bonded to O, F or N within 2.65, 2.35 and 2.5 Å, and to Cl within 0.35 more. Two anions are bonded within 2.1 Å, or 2.3 with Cl. A metal's count of O leaves out an added O₂. Its bond to O is broken or made if it passes that length by 0.15 Å on both sides.", "film's_making": "The film is modelled by 7 cubic, periodic and stoichiometric cells of 162 atoms, with no surface and no hydrogen of their own. A learned potential cooled each from a melt, at 10 K/ps from 1,900 to 700 K, at no pressure. 3 more of this film's cells were dropped for beginning to crystallise. r²SCAN relaxed the cells to zero pressure, though a cube keeps a shear stress of about 1 GPa, and aged them: it put a vacancy (neutral, and +2) or a proton at each O, or a hydride beside each metal atom, relaxed, undid that and relaxed again, and kept any form that was over 0.04 eV lower with no O–O or metal–metal bond. A wider search can still find lower ones. A sputtered or ALD film isn't made so, and its structure may differ.", "known_errors": "At 14 sites of seven such defects in two compositions, r²SCAN's search was repeated with about twice the starts and paths. Two, of F and Cl in an O's place, found lower starts and hadn't ended. Of the others' 14 lowest barriers, eight stayed within 0.05 eV, and six fell, by 3 to 23%, so a lower hop is often missed. Converged again in cells four times as large, in r²SCAN at the lower cutoff, 13 barriers moved by 0.06 eV (root mean square; 4% of their mean), and one of them by about 20%. Another, which moves 26 atoms, didn't converge there. At the same structures, 94 r²SCAN barriers, none of them O₂'s, differed in VASP by 0.05 eV (root mean square; 4% of their mean), and the oxide ion's by 9%. Against the RPA at the same structures, 131 barriers of F, Cl, N₂ and the oxide ion differed by 8% in r²SCAN, 4% in HSE06, 5% in DD-PBE0 and 14% in HISS (root mean squares, over their mean of 1.3 eV). These defects' prefactors weren't tested, and nor was the harmonic approximation.", "lab_check": "We know of no measured barrier or rate that is surely this defect's, so these values are unchecked.", "cell": {"atoms": "In24 Ga12 Zn36 O90", "side_Å": 12.63, "film's_density_g/cm³": 6.06}, "site": "cell 4, site 117, an O that was chosen at random, apart from its cell's others", "charges": [{"charge": "−1", "start": {"it_is": "a fluoride ion", "its_anions": [{"atom": "F", "its_metals_(and_how_many_O_each_has)": "Zn at 2.06 Å (3 O), Zn at 2.06 Å (4 O)", "Bader_charge_e": -0.81}]}, "search": "42 relaxations at neighbouring places, 31 NEBs and 27 saddles, some of which may be the same", "hops": [{"hop": "F moves to another place", "its_move_Å": 3.89, "its_metals": {"kept": "none", "lost": "Zn2", "gained": "GaZn2"}, "saddles_on_the_way": 2, "film's_change": {"furthest_move": "F by 3.89 Å", "move_over_0.5_Å": "1 F, 2 Zn and 2 O", "bonds_broken": "1 Ga–O and 3 Zn–O", "bonds_made": "4 Zn–O"}, "saddle": {"its_unstable_mode_moves_most": "F", "its_anions": [{"atom": "F", "its_metals_(and_how_many_O_each_has)": "Ga at 1.96 Å (4 O), Zn at 2.03 Å (4 O), Zn at 2.17 Å (4 O)", "Bader_charge_e": -0.8}], "atoms_within_3.5_Å_of_the_moving_F_xyz": "F 0.00 0.00 0.00; Ga 0.97 -1.02 -1.36; Zn 1.48 0.68 1.21; Zn -1.39 -0.94 1.37; O -0.23 0.96 2.24; O -0.84 -1.44 -1.80; O 2.37 0.19 -0.62; Zn -1.93 0.22 -1.66; O -2.55 0.15 0.21; Zn -1.68 1.77 1.16; O 1.65 -2.60 -0.61; O -1.20 -2.83 1.04; O 2.29 -0.94 2.14; Ga -1.50 -2.87 -0.83", "imaginary_wavenumber_cm⁻¹": 97}, "end": {"it_is": "a fluoride ion", "its_anions": [{"atom": "F", "its_metals_(and_how_many_O_each_has)": "Zn at 1.92 Å (3 O), Zn at 2.15 Å (4 O), Ga at 2.28 Å (4 O)", "Bader_charge_e": -0.8}]}, "end_over_the_start_eV": {"r²SCAN": 0.28, "HSE06": 0.27, "DD-PBE0": 0.27, "HISS": 0.3, "HSE06, relaxed": 0.27}, "barrier_eV": {"r²SCAN": 1.29, "HSE06": 1.29, "DD-PBE0": 1.3, "HISS": 1.45, "HSE06, relaxed": 1.28}, "barrier's_range_across_methods": {"eV": 0.17, "percent_of_their_mean": 13}, "repeats": [{"method": "Exact exchange with RPA correlation in our DFT code, on r²SCAN's orbitals, with a screening cutoff of 200 eV and at the same k-point and structures. The program warns of so coarse a mesh, but in one InGaZnO₄ cell a 2×2×2 one moved a level and two barriers of vacancies or H by under 0.01 eV (about 1% of a barrier).", "barrier_eV": 1.19}], "zero-point_change_eV": -0.02, "rates": {"100 °C": {"prefactor_THz": 10.0, "log10_of_the_rate_per_second": {"r²SCAN": -4.5, "HSE06": -4.4, "DD-PBE0": -4.5, "HISS": -6.6, "HSE06, relaxed": -4.3}, "range_in_decades": 2.3}, "250 °C": {"prefactor_THz": 9.3, "log10_of_the_rate_per_second": {"r²SCAN": 0.5, "HSE06": 0.6, "DD-PBE0": 0.5, "HISS": -1.0, "HSE06, relaxed": 0.6}, "range_in_decades": 1.6}, "400 °C": {"prefactor_THz": 9.0, "log10_of_the_rate_per_second": {"r²SCAN": 3.3, "HSE06": 3.3, "DD-PBE0": 3.2, "HISS": 2.1, "HSE06, relaxed": 3.4}, "range_in_decades": 1.3}}}, {"hop": "F moves to another place", "its_move_Å": 4.49, "its_metals": {"kept": "none", "lost": "Zn2", "gained": "InZn"}, "saddles_on_the_way": 2, "film's_change": {"furthest_move": "F by 4.49 Å", "move_over_0.5_Å": "1 F, 2 Zn and 1 O", "bonds_broken": "1 Ga–O and 2 Zn–O", "bonds_made": "4 Zn–O"}, "saddle": {"its_unstable_mode_moves_most": "F", "its_anions": [{"atom": "F", "its_metals_(and_how_many_O_each_has)": "Zn at 1.95 Å (3 O), Ga at 2.05 Å (4 O), Zn at 2.21 Å (3 O)", "Bader_charge_e": -0.8}], "atoms_within_3.5_Å_of_the_moving_F_xyz": "F 0.00 0.00 0.00; Zn -1.73 0.29 0.86; Ga 1.30 -1.19 1.05; Zn 0.15 1.91 -1.10; O 2.01 -1.22 -0.65; O -0.30 -1.57 1.92; O -1.57 1.95 -0.16; O 0.08 0.73 -2.64; O 1.98 0.27 1.92; O -3.03 -0.53 -0.38; Ga 1.24 -2.31 -1.86; In -2.16 -1.09 -2.31; O -0.55 -2.62 -2.21", "imaginary_wavenumber_cm⁻¹": 65}, "end": {"it_is": "a fluoride ion", "its_anions": [{"atom": "F", "its_metals_(and_how_many_O_each_has)": "Zn at 2.05 Å (4 O), In at 2.09 Å (5 O)", "Bader_charge_e": -0.79}]}, "end_over_the_start_eV": {"r²SCAN": 0.65, "HSE06": 0.6, "DD-PBE0": 0.59, "HISS": 0.59, "HSE06, relaxed": 0.59}, "barrier_eV": {"r²SCAN": 1.31, "HSE06": 1.29, "DD-PBE0": 1.29, "HISS": 1.31, "HSE06, relaxed": 1.28}, "barrier's_range_across_methods": {"eV": 0.03, "percent_of_their_mean": 3}, "zero-point_change_eV": 0.01, "rates": {"100 °C": {"prefactor_THz": 19.0, "log10_of_the_rate_per_second": {"r²SCAN": -4.3, "HSE06": -4.1, "DD-PBE0": -4.1, "HISS": -4.4, "HSE06, relaxed": -4.0}, "range_in_decades": 0.4}, "250 °C": {"prefactor_THz": 21.0, "log10_of_the_rate_per_second": {"r²SCAN": 0.8, "HSE06": 0.9, "DD-PBE0": 0.9, "HISS": 0.7, "HSE06, relaxed": 1.0}, "range_in_decades": 0.3}, "400 °C": {"prefactor_THz": 22.0, "log10_of_the_rate_per_second": {"r²SCAN": 3.6, "HSE06": 3.7, "DD-PBE0": 3.7, "HISS": 3.5, "HSE06, relaxed": 3.8}, "range_in_decades": 0.2}}}], "barriers_of_the_other_hops_that_were_found,_in_r²SCAN_at_the_lower_cutoff_eV": [1.46, 1.74, 2.19], "notes": ["While its hops were searched, it settled 0.11 eV under the first search's lowest form, in r²SCAN, and they start from there."]}], "note_on_the_runs": "A run of rough relaxations has up to four, with the time of all and the steps of the longest.", "run_times": ["rough r²SCAN relaxations of a search, in our DFT code, 12 runs (163 atoms): 120 to 1,719 s each on 4 vCPUs (AMD EPYC, Intel Xeon).", "rough r²SCAN bands, with their saddles and descents, in our DFT code, 31 runs (163 atoms): 222 to 4,357 s each on 4 vCPUs (AMD EPYC, AMD EPYC 9755, Intel Xeon).", "r²SCAN saddle search and single point, in our DFT code, 2 runs (163 atoms): 197 to 200 s each on 8 vCPUs (AMD EPYC).", "single points in HSE06, DD-PBE0, HISS, with the search for lower states, in our DFT code, 4 runs (163 atoms): 38 to 44 s each on one H100.", "HSE06 saddle search and single point, in our DFT code, 2 runs (163 atoms): 27 to 29 s each on one H100.", "r²SCAN relaxation and single point, in our DFT code, 2 runs (163 atoms): 173 to 228 s each on 8 vCPUs (AMD EPYC, AMD EPYC 9755).", "HSE06 relaxation and single point, in our DFT code, 2 runs (163 atoms): 21 to 23 s each on one H100.", "the whole cell's rough r²SCAN force constants, by finite differences, in our DFT code, 3 runs (163 atoms): 181 to 187 s each on one H100.", "single point with r²SCAN, then the RPA, in our DFT code, 2 runs (163 atoms): 84 s each on one H100."]}